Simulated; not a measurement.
{"film": "amorphous In–Sn oxide (In:Sn = 1:1)", "defect": "an oxygen vacancy", "series": "Oxygen vacancies in amorphous In–Sn oxide (In:Sn = 1:1), from site to site", "method": "Plane-wave PAW DFT in our DFT code, at the one k-point (¼, ¼, ¼) and at the film's own fixed lattice. r²SCAN found the structures, with the middle of a smooth cutoff at 330 eV in the searches and then at 540 eV. HSE06, DD-PBE0 and HISS are single points at those structures, at 510 eV. DD-PBE0 has 1/ε∞ = 0.252 of exact exchange, by the film's calculated ε∞, and HISS is a double range-separated hybrid. An even number of electrons was relaxed without spin, and then tested for a lower magnetic state in r²SCAN, but in the hybrids only at saddles with a narrow gap. \"HSE06, relaxed\" is no single point, but has each structure converged again in HSE06. At each charge DFT relaxed starting structures about the site, and for a full shell that stayed there a learned potential proposed more. The lowest form at the site was taken, which needn't be the lowest in the cell. Where hops were searched, it then settled, step by step, into any lower minimum that it reaches with its electrons kept, either over less than 0.2 eV or, if that minimum is no hop away, by a way no higher than its lowest hop. Values are for the settled form unless they say otherwise. A vacancy lies at that O site of the perfect film which is left over when all O are matched to those by the least movement, so it can move while trapped electrons stay on some of the same metals. An ionised one often settles at another site, and its main level then includes that move. Annealing, which wasn't done, would let an ionised one find lower sites and the glass close up further about it, and so raise its levels. Where no other start held two electrons, some moved metals or an O by 1 to 3 Å to make room for them, and how fast such a form arises is unknown. A hop moves an O or H by over 1.5 Å to another site, or changes what an H is bonded to. It keeps any trapped electrons at every minimum and saddle on its way, and in r²SCAN has a barrier back of at least 0.15 eV. Its barrier is r²SCAN's highest saddle over the start, with no zero-point energy or correction for images. Where it has several, those within 0.1 eV of that one were tested too, and some lower ones, as where its prefactor is large. Its rate adds the waiting time over any of them that lengthens the wait by a quarter or more in some method. An untested one may still be the slowest. A rate is along that one way, and counts no time in any minimum but the start. A hop's end may fall further. A single hop may be undone, so these aren't the activation energies of diffusion. Climbing-image nudged elastic bands (NEBs) ran towards the likeliest neighbouring minima. A saddle was sought at each hump, and any that converged was relaxed down both sides, until saddles, or NEBs with no hump, joined the two ends, or a few rounds had run. The lowest hops found are given, with each sort of end in turn. Rates are from harmonic transition-state theory with quantum modes and no thermal expansion, times Skodje and Truhlar's tunnelling factor for a parabolic barrier. A prefactor is one saddle's rate divided by exp(−barrier/kT), so it includes the zero-point energy, which the barrier leaves out. Every method's rate has r²SCAN's prefactor, in which any other mode within 15 cm⁻¹ of zero counts as 15. The modes are the whole cell's, at the lower cutoff. Structures and charges are r²SCAN's. A metal counts as bonded to O and to H within 2.65 and 2.45 Å for In and 2.6 and 2.35 Å for Sn. A bond to O is broken or made if it passes that by 0.15 Å on both sides. Coordinates are in Å from the O, the vacant site, the H or the middle of two H.", "film's_making": "The film is modelled by 6 cubic and periodic cells of 154 atoms, with no surface and no hydrogen of their own. They're fully oxidised (In at +3, Sn at +4), so no cation dopes them, and they have no carriers. A learned potential cooled each from a melt, at 30 K/ps from 1,900 to 700 K, at no pressure. Its cations began mixed at random, and cells so small can't show whether they would separate. 1 more of this film's cells was dropped for beginning to crystallise. r²SCAN relaxed the cells to zero pressure, though a cube keeps a shear stress, mostly of 1 to 2 GPa, and aged them: it put a vacancy (neutral, and +2) or a proton at each O, or a hydride beside each metal atom, relaxed, undid that and relaxed again, and kept forms that were over 0.04 eV lower with no O–O or metal–metal bond. A wider search can still find lower ones. A sputtered or ALD film isn't made so, and its structure may differ.", "known_errors": "A random sample of defects was repeated, across some tens of amorphous oxides of In or Sn with various other cations. At the same structures, 55 r²SCAN barriers differed in VASP by 0.04 eV (root mean square; 5% of their mean). Against the RPA at the same structures, 227 barriers differed by 14% of their mean in r²SCAN, 8% in HSE06, 7% in DD-PBE0 and 18% in HISS (root mean squares). On average r²SCAN's were 7% lower, and HISS's 7% higher. The following tests are of the same methods in amorphous In–Ga–Zn oxides, and not in this film. At 34 sites r²SCAN's search was repeated with twice the effort and another seed. Of their 50 lowest barriers, 37 stayed within 0.05 eV. The rest moved by a median of 24%, and three several-fold, mostly as the defect began in another form. At the full cutoff and with opposite finite differences, 12 hops' r²SCAN prefactors moved by 0.08 of a decade (root mean square; 20%), but the harmonic approximation itself wasn't tested. Converged again in cells eight times as large, in r²SCAN at the lower cutoff, 61 barriers moved by 0.10 eV (root mean square; 12% of their mean), and most where the defect rearranges the film widely. Nine more had saddles whose filled level lay over r²SCAN's conduction edge or within 0.3 eV of it, and at least four of those ionised. Even with their electrons kept at the defect, the nine fell by 25% on average (17% in HSE06 at those structures), and two by over 75%. ", "lab_check": "Nothing that this method gives for defects in this film has been checked against measurements. Against six measured amorphous oxides with Sn or Mg, HSE06's gaps were on average 31% too narrow, and HISS's and DD-PBE0's 12 and 15% off (root mean squares). What follows is of the same method in oxides of In, Ga and Zn alone. We found no measured barrier or rate that is known to be this defect's, so these values are unchecked. Models of films' anneals and transistors' drift that were built on like calculations have missed their tests against measurements.", "cell": {"atoms": "In28 Sn28 O98", "side_Å": 12.61, "film's_density_g/cm³": 6.7}, "site": "cell 3, site 137 (In2Sn2), an O that was chosen at random, apart from its cell's others", "charges": [{"charge": "+2", "start": {"vacant_O_site_in_the_perfect_film": {"its_metals_(and_how_many_O_each_has)": "Sn at 2.09 Å (6 O), In at 2.14 Å (6 O), Sn at 2.27 Å (6 O), In at 2.34 Å (5 O)", "Bader_charge_e": -1.31, "electron's_potential_energy_over_the_mean_at_O_eV": -0.14}}, "search": "11 relaxations at neighbouring places, 16 NEBs and 17 saddles", "hops": [{"hop": "the vacancy moves", "saddles_on_the_way": 1, "at_the_highest": "a rearrangement on the way", "film's_change": {"furthest_move": "O by 1.83 Å", "move_over_0.5_Å": "12 O and 3 Sn", "bonds_broken": "2 In–O and 5 Sn–O", "bonds_made": "4 In–O and 4 Sn–O"}, "saddle": {"its_unstable_mode_moves_most": "Sn", "moving_O's_metals": "Sn at 2.01 Å (4 O), In at 2.20 Å (5 O), In at 2.39 Å (5 O)", "atoms_within_3.5_Å_of_the_moving_O_xyz": "O 0.00 0.00 0.00; Sn -1.70 -0.30 1.03; In 1.68 1.42 0.10; In -1.07 0.13 -2.13; O -2.61 0.02 -0.67; O 2.53 -0.12 1.46; O -1.13 0.69 2.65; Sn 1.59 -1.98 1.53; O -0.57 -1.85 -2.36; O 1.61 -0.04 -2.78; O 1.35 2.17 2.05; O 1.39 2.73 -1.47; O 2.24 -2.56 -0.23", "imaginary_wavenumber_cm⁻¹": 51}, "end": {"metals_about_the_emptied_site": "InSn2"}, "end_over_the_start_eV": {"r²SCAN": -0.46, "HSE06": -0.65, "DD-PBE0": -0.66, "HISS": -0.9, "HSE06, relaxed": -0.63}, "barrier_eV": {"r²SCAN": 0.53, "HSE06": 0.48, "DD-PBE0": 0.48, "HISS": 0.47, "HSE06, relaxed": 0.49}, "barrier's_range_across_methods": {"eV": 0.06, "percent_of_their_mean": 12}, "zero-point_change_eV": 0.0, "rates": {"100 °C": {"prefactor_THz": 9.0, "log10_of_the_rate_per_second": {"r²SCAN": 5.8, "HSE06": 6.5, "DD-PBE0": 6.5, "HISS": 6.6, "HSE06, relaxed": 6.4}, "range_in_decades": 0.8}, "250 °C": {"prefactor_THz": 10.0, "log10_of_the_rate_per_second": {"r²SCAN": 7.9, "HSE06": 8.4, "DD-PBE0": 8.4, "HISS": 8.5, "HSE06, relaxed": 8.3}, "range_in_decades": 0.6}, "400 °C": {"prefactor_THz": 11.0, "log10_of_the_rate_per_second": {"r²SCAN": 9.1, "HSE06": 9.5, "DD-PBE0": 9.4, "HISS": 9.5, "HSE06, relaxed": 9.4}, "range_in_decades": 0.4}}}, {"hop": "the vacancy moves", "saddles_on_the_way": 2, "film's_change": {"furthest_move": "O by 2.89 Å", "move_over_0.5_Å": "15 O, 2 In and 3 Sn", "bonds_broken": "4 In–O and 6 Sn–O", "bonds_made": "6 In–O and 4 Sn–O"}, "saddle": {"its_unstable_mode_moves_most": "O", "moving_O's_metals": "Sn at 1.93 Å (5 O), Sn at 2.04 Å (6 O)", "atoms_within_3.5_Å_of_the_moving_O_xyz": "O 0.00 0.00 0.00; Sn -0.57 1.13 1.46; Sn 1.95 -0.37 0.48; O 1.34 0.67 2.23; O 2.29 1.49 -0.35; O 0.25 0.62 -2.69; O -2.57 0.88 0.86; O 1.97 -1.60 -1.38; O 1.56 -2.12 1.37; Sn 1.01 2.16 -1.81; O 0.04 3.04 1.45; O -0.58 -3.38 -0.34", "imaginary_wavenumber_cm⁻¹": 80}, "end": {"metals_about_the_emptied_site": "Sn3"}, "end_over_the_start_eV": {"r²SCAN": -0.95, "HSE06": -0.95, "DD-PBE0": -0.95, "HISS": -1.03, "HSE06, relaxed": -0.95}, "barrier_eV": {"r²SCAN": 0.56, "HSE06": 0.45, "DD-PBE0": 0.45, "HISS": 0.39, "HSE06, relaxed": 0.44}, "barrier's_range_across_methods": {"eV": 0.17, "percent_of_their_mean": 38}, "zero-point_change_eV": 0.02, "other_saddles_that_slow_it": [{"over_r²SCAN's_highest_eV": {"r²SCAN": 0.0, "HSE06": 0.15, "DD-PBE0": 0.15, "HISS": 0.32}, "imaginary_wavenumber_cm⁻¹": 111, "zero-point_change_eV": -0.03, "prefactor_THz": {"100 °C": 50.0, "250 °C": 46.0, "400 °C": 44.0}}], "rates": {"100 °C": {"prefactor_THz": 5.5, "log10_of_the_rate_per_second": {"r²SCAN": 5.2, "HSE06": 5.7, "DD-PBE0": 5.6, "HISS": 4.2, "HSE06, relaxed": 5.7}, "range_in_decades": 1.5}, "250 °C": {"prefactor_THz": 6.6, "log10_of_the_rate_per_second": {"r²SCAN": 7.4, "HSE06": 7.9, "DD-PBE0": 7.8, "HISS": 6.9, "HSE06, relaxed": 7.9}, "range_in_decades": 1.0}, "400 °C": {"prefactor_THz": 7.2, "log10_of_the_rate_per_second": {"r²SCAN": 8.6, "HSE06": 9.0, "DD-PBE0": 9.0, "HISS": 8.4, "HSE06, relaxed": 9.1}, "range_in_decades": 0.7}}, "notes": ["Its rates count the other saddle given too, while the barrier and the prefactor beside them are those of r²SCAN's highest alone. A height over it is from single points at both saddles, as the search left them, with spin tested only at a narrow gap. Relaxed HSE06 takes HSE06's."]}, {"hop": "the vacancy moves", "saddles_on_the_way": 2, "film's_change": {"furthest_move": "O by 2.25 Å", "move_over_0.5_Å": "14 O, 2 In and 3 Sn", "bonds_broken": "4 In–O and 5 Sn–O", "bonds_made": "5 In–O and 2 Sn–O"}, "saddle": {"its_unstable_mode_moves_most": "O", "moving_O's_metals": "Sn at 1.93 Å (5 O), In at 2.00 Å (4 O)", "atoms_within_3.5_Å_of_the_moving_O_xyz": "O 0.00 0.00 0.00; Sn 1.20 -1.19 0.93; In -0.99 1.74 0.06; O 2.25 -1.42 -0.77; O 0.02 -0.84 2.73; O -1.15 1.68 2.14; O -0.67 0.74 -2.79; O 0.27 -2.90 0.62; In 0.62 1.19 3.02; Sn -1.29 -3.00 -0.60; O 0.31 3.46 0.24", "imaginary_wavenumber_cm⁻¹": 85}, "end": {"metals_about_the_emptied_site": "InSn2"}, "end_over_the_start_eV": {"r²SCAN": -0.37, "HSE06": -0.58, "DD-PBE0": -0.58, "HISS": -0.82, "HSE06, relaxed": -0.61}, "barrier_eV": {"r²SCAN": 0.68, "HSE06": 0.45, "DD-PBE0": 0.45, "HISS": 0.25, "HSE06, relaxed": 0.43}, "barrier's_range_across_methods": {"eV": 0.42, "percent_of_their_mean": 93}, "zero-point_change_eV": 0.04, "other_saddles_that_slow_it": [{"over_r²SCAN's_highest_eV": {"r²SCAN": -0.12, "HSE06": 0.14, "DD-PBE0": 0.14, "HISS": 0.45}, "imaginary_wavenumber_cm⁻¹": 111, "zero-point_change_eV": -0.03, "prefactor_THz": {"100 °C": 50.0, "250 °C": 46.0, "400 °C": 44.0}}], "rates": {"100 °C": {"prefactor_THz": 1.5, "log10_of_the_rate_per_second": {"r²SCAN": 3.0, "HSE06": 5.6, "DD-PBE0": 5.5, "HISS": 4.2, "HSE06, relaxed": 5.8}, "range_in_decades": 2.7}, "250 °C": {"prefactor_THz": 2.1, "log10_of_the_rate_per_second": {"r²SCAN": 5.8, "HSE06": 7.7, "DD-PBE0": 7.6, "HISS": 6.9, "HSE06, relaxed": 7.8}, "range_in_decades": 2.0}, "400 °C": {"prefactor_THz": 2.4, "log10_of_the_rate_per_second": {"r²SCAN": 7.3, "HSE06": 8.8, "DD-PBE0": 8.8, "HISS": 8.4, "HSE06, relaxed": 8.9}, "range_in_decades": 1.6}}, "notes": ["Its rates count the other saddle given too, while the barrier and the prefactor beside them are those of r²SCAN's highest alone. A height over it is from single points at both saddles, as the search left them, with spin tested only at a narrow gap. Relaxed HSE06 takes HSE06's."]}]}, {"charge": "0", "start": {"vacant_O_site_in_the_perfect_film": {"its_metals_(and_how_many_O_each_has)": "Sn at 2.09 Å (6 O), In at 2.14 Å (6 O), Sn at 2.27 Å (6 O), In at 2.34 Å (5 O)", "Bader_charge_e": -1.31, "electron's_potential_energy_over_the_mean_at_O_eV": -0.14}, "trapped_electrons": {"of_the_highest_filled_level": "In with 4 O has 16% (and gains 0.51 e), Sn with 5 O has 16% (and gains 0.59 e)", "closest_of_those_metals": "In–Sn at 2.77 Å, against 3.12 in the perfect film"}}, "search": "12 relaxations at neighbouring places, 14 NEBs and 11 saddles", "ionising": "It can give electrons to the conduction band. In r²SCAN the lowest such way found has its top 0.68 eV over the start. That is only an upper bound, and has no rate, since the band lies well over its true edge at this k-point.", "hops": "None with a converged saddle and its electrons trapped all the way was found within about 3.5 eV, which doesn't show that there is none.", "notes": ["The search went on past any minimum in which its electrons stayed on the same two metals, or in the same lone pair of a Sn, Sb or Ge, and counted that as its own site."]}], "note_on_the_runs": "A run of rough relaxations has up to four, with the time of all and the steps of the longest.", "run_times": ["rough r²SCAN relaxations of a search, in our DFT code, 6 runs (153 atoms): 387 to 570 s each on 4 vCPUs (AMD EPYC, AMD EPYC 9755).", "rough r²SCAN bands, with their saddles and descents, in our DFT code, 30 runs (153 atoms): 183 to 2,913 s each on 4 vCPUs (AMD EPYC, AMD EPYC 9755, Intel Xeon).", "r²SCAN saddle search and single point, in our DFT code, 6 runs (153 atoms): 203 to 540 s each on 8 vCPUs (AMD EPYC, Intel Xeon).", "single points in HSE06, DD-PBE0, HISS, with the search for lower states, in our DFT code, 6 runs (153 atoms): 38 to 84 s each on one H100.", "HSE06 saddle search and single point, in our DFT code, 3 runs (153 atoms): 34 to 57 s each on one H100.", "r²SCAN relaxation and single point, in our DFT code, 3 runs (153 atoms): 152 to 159 s each on 8 vCPUs (AMD EPYC).", "HSE06 relaxation and single point, in our DFT code, 3 runs (153 atoms): 23 to 45 s each on one H100.", "the whole cell's rough r²SCAN force constants, by finite differences, in our DFT code, 5 runs (153 atoms): 133 to 190 s each on one H100.", "single points in r²SCAN, HSE06, DD-PBE0, HISS, with the search for lower states, in our DFT code, 3 runs (153 atoms): 37 to 44 s each on one H100."]}